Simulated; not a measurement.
{"material": "P6₃/mmc MoS₂(0001) on P6₃/mmc SrIn₂P₂(0001)", "family": "junctions of semiconductors and insulators", "design": {"substrate": "SrIn2P2", "film": "MoS2", "fit": 1}, "method": "One abrupt interface between two stoichiometric slabs in vacuum, at 0 K, with the film strained to the substrate. Indices are on the axes of each space group's standard setting. Each crystal was relaxed beforehand in r²SCAN+rVV10 in VASP. The learned potential PET-MAD ranked its faces and endings, and with D3 chose the arrangement, and but for magnetic metals and some other magnets set the film's thinning and inner displacements and each slab's far face, which DFT holds as they are. r²SCAN+rVV10 in our DFT code (PAW, 480 eV, dipole correction) relaxed up to 6 Å on each side of the interface, and the same atoms of each slab alone, for up to three pairs of endings. The values are those of the pair with the highest work of separation less the cost of its two cuts, which is the potential's less what the bare slabs gain in DFT. Band edges are those of the unstrained bulk crystals in HSE06, plus any spin–orbit shift from r²SCAN in VASP, lined up by the atoms' potentials in each slab's middle, and followed to the interface along any field there.", "check_against_measurements": {"summary": "The valence offsets were compared with published measurements on 103 pairs, whatever face was measured, and the conduction offsets on 40, many of them derived from measured gaps. They were 0.91 and 0.93 eV off (root mean square). Half of the valence offsets were within 0.38 eV, but 19 missed by over 1 eV, and the worst by 3.9 eV. Sorted afterwards, those with a face that is said to be made neutral by a partly filled plane, or with a warning of a field, did no better than predicting no change, and those with a gap of over 6 eV were about 1.2 eV off. The work and the dipole are unchecked. About a fifth of the library was added after this comparison: most of its magnets, ordered alloys and semimetals, every crystal of over 24 atoms, and those with Pr, Nd or a noble gas.", "properties": {"valence offset": {"bar": "missed, with a mean error in a change of 0.92 eV, against a bar of 0.35 and 1.76 for predicting no change", "least_change_taken_as_resolved": "0.95 eV"}, "conduction offset": {"bar": "missed, with a mean error in a change of 0.70 eV, against a bar of 0.35 and 1.42 for predicting no change", "least_change_taken_as_resolved": "0.95 eV"}}}, "warnings": ["Nothing tests how far the two crystals would react in time, or whether this interface could be grown. Other faces, endings or oxygen contents can give very different values."], "caution": "Some of these results are doubtful; see the notes after them.", "substrate": {"formula": "SrIn2P2", "space_group": "P6_3/mmc", "lattice_lengths_A": [4.108, 4.108, 17.88], "face": "(0001)", "cells_in_the_ending": 1, "outer_planes_before_relaxing": "In, P at 1.1 Å", "on_the_relaxed_bare_face": "each element's outermost atom lies at a depth of 0.0 Å for In, 1.6 Å for P and 3.6 Å for Sr", "hse06_gap_eV": 1.0, "r2scan_rvv10_gap_without_spin_orbit_coupling_eV": 0.78, "spin_orbit_coupling_included": true, "bare_ionisation_energy_eV": 4.6, "bare_electron_affinity_eV": 3.6}, "film": {"formula": "MoS2", "space_group": "P6_3/mmc", "lattice_lengths_A": [3.175, 3.175, 12.402], "face": "(0001)", "cells_in_the_ending": 1, "outer_planes_before_relaxing": "S, Mo at 1.6 Å", "on_the_relaxed_bare_face": "each element's outermost atom lies at a depth of 0.0 Å for S and 1.6 Å for Mo", "note": "The lattice lengths are the unstrained crystal's, and the bare levels the strained film's.", "hse06_gap_eV": 1.45, "r2scan_rvv10_gap_without_spin_orbit_coupling_eV": 1.01, "spin_orbit_coupling_included": true, "bare_ionisation_energy_eV": 5.62, "bare_electron_affinity_eV": 4.17}, "fit": "7 cells of MoS₂(0001) on 4 of SrIn₂P₂(0001), with [1-540] along [11-20], in 58.4 Å² and 144 atoms; the film is strained by −2.2% and −2.2% in the plane and +1.5% along its normal", "values": {"valence_offset_eV": -0.37, "conduction_offset_eV": 0.08, "work_of_separation_J_per_m2": 0.61, "shortest_distance_across_A": 2.73, "interface_dipole_eV": 0.65, "alignment": "between types I and II, as the two conduction edges are nearly level"}, "standard_errors": {}, "definitions": {"valence_offset_eV": "The film's valence edge less the substrate's.", "conduction_offset_eV": "The film's conduction edge less the substrate's.", "work_of_separation_J_per_m2": "The energy to part the interface into two relaxed slabs, with the film still strained.", "shortest_distance_across_A": "The shortest distance between an atom of the substrate and one of the film.", "interface_dipole_eV": "How far joining raises the film's levels against the substrate's, from where a common vacuum level puts them."}, "search": ["the learned potential PET-MAD, with D3's dispersion, relaxed 32 placings, and has a work of separation of 0.81 J/m² for this one", "SrIn₂P₂ ends, before relaxing and in one cell of its face, in In, P at 1.1 Å", "MoS₂ ends, before relaxing and in one cell of its face, in S, Mo at 1.6 Å"], "other_endings": [], "bonding": "shortest distance across 2.73 Å (S–In, the film's atom first); contacts within 1.17 times their covalent radii and 0.7 Å of both atoms' shortest: S–In 1.7 per nm² at 2.73 Å", "structure": {"cell_A": [[8.215, 0.0, 0.0], [-4.108, 7.115, 0.0], [0.0, 0.0, 61.44]], "symbols": "In P Sr P In In P Sr P In In P Sr P In In P Sr P In In P Sr P In In P Sr P In In P Sr P In In P Sr P In In P Sr P In In P Sr P In In P Sr P In In P Sr P In S Mo S S Mo S S Mo S S Mo S S Mo S S Mo S S Mo S S Mo S S Mo S S Mo S S Mo S S Mo S S Mo S S Mo S S Mo S S Mo S S Mo S S Mo S S Mo S S Mo S S Mo S S Mo S S Mo S S Mo S S Mo S S Mo S S Mo S S Mo S", "substrate_atoms": 60, "positions_from_the_learned_potential_A": [[2.05, 1.19, 6.51], [0.0, 2.37, 7.73], [0.0, 0.0, 9.65], [2.05, 1.19, 11.64], [0.0, 2.37, 12.77], [0.0, 2.37, 15.55], [2.05, 1.19, 16.68], [0.0, 0.0, 18.63], [0.0, 2.37, 20.58], [2.05, 1.19, 21.71], [2.05, 1.19, 24.49], [0.0, 2.37, 25.62], [0.0, 0.01, 27.52], [2.05, 1.18, 29.57], [-0.0, 2.37, 30.71], [-0.0, 4.74, 6.51], [-2.05, 5.93, 7.73], [-2.05, 3.56, 9.65], [0.0, 4.74, 11.64], [-2.05, 5.93, 12.77], [-2.05, 5.93, 15.55], [0.0, 4.74, 16.68], [6.16, 3.56, 18.63], [-2.05, 5.93, 20.58], [0.0, 4.74, 21.71], [0.0, 4.74, 24.49], [-2.05, 5.93, 25.62], [6.16, 3.56, 27.51], [-0.0, 4.72, 29.54], [-2.05, 5.92, 30.71], [6.16, 1.19, 6.51], [4.11, 2.37, 7.73], [4.11, 0.0, 9.65], [6.16, 1.19, 11.64], [4.11, 2.37, 12.77], [4.11, 2.37, 15.55], [6.16, 1.19, 16.68], [4.11, -0.0, 18.63], [4.11, 2.37, 20.58], [6.16, 1.19, 21.71], [6.16, 1.19, 24.49], [4.11, 2.37, 25.62], [-0.01, 7.11, 27.53], [6.15, 1.2, 29.54], [4.11, 2.37, 30.71], [4.11, 4.74, 6.51], [2.05, 5.93, 7.73], [2.05, 3.56, 9.65], [4.11, 4.74, 11.64], [2.05, 5.93, 12.77], [2.05, 5.93, 15.55], [4.11, 4.74, 16.68], [2.05, 3.56, 18.63], [2.05, 5.93, 20.58], [4.11, 4.74, 21.71], [4.11, 4.74, 24.49], [2.05, 5.93, 25.62], [2.06, 3.55, 27.52], [4.12, 4.75, 29.54], [2.05, 5.93, 30.52], [-1.47, 6.61, 54.93], [-0.89, 4.91, 53.35], [-1.47, 6.61, 51.78], [-0.88, 4.91, 48.73], [-1.46, 6.61, 47.15], [-0.88, 4.91, 45.58], [-1.47, 6.61, 42.44], [-0.88, 4.91, 40.86], [-1.47, 6.61, 39.28], [-0.88, 4.92, 36.3], [-1.48, 6.62, 34.72], [-0.91, 4.93, 33.13], [0.29, 1.52, 54.93], [-3.23, 6.94, 53.35], [0.29, 1.52, 51.78], [-3.22, 6.95, 48.73], [0.3, 1.52, 47.15], [-3.23, 6.95, 45.58], [0.3, 1.53, 42.44], [-3.23, 6.95, 40.86], [0.3, 1.52, 39.28], [-3.24, 6.95, 36.3], [0.3, 1.54, 34.72], [-3.22, 6.95, 33.13], [3.81, 5.59, 54.93], [4.4, 3.89, 53.35], [3.81, 5.59, 51.78], [4.4, 3.9, 48.73], [3.82, 5.59, 47.15], [4.4, 3.9, 45.58], [3.82, 5.59, 42.44], [4.4, 3.9, 40.86], [3.82, 5.59, 39.28], [4.4, 3.91, 36.3], [3.82, 5.6, 34.7], [4.4, 3.87, 33.13], [6.16, 3.56, 54.93], [6.74, 1.86, 53.35], [6.16, 3.56, 51.78], [6.75, 1.86, 48.73], [-2.05, 3.56, 47.15], [6.75, 1.86, 45.58], [-2.05, 3.56, 42.44], [6.75, 1.86, 40.86], [-2.05, 3.56, 39.28], [6.74, 1.87, 36.3], [-2.05, 3.56, 34.7], [6.77, 1.88, 33.13], [5.57, 0.51, 54.93], [2.05, 5.93, 53.35], [5.57, 0.51, 51.78], [2.06, 5.93, 48.73], [5.58, 0.51, 47.15], [2.06, 5.93, 45.58], [5.58, 0.51, 42.44], [2.06, 5.93, 40.86], [5.58, 0.51, 39.28], [2.05, 5.94, 36.28], [5.57, 0.52, 34.7], [2.05, 5.94, 33.14], [0.88, 4.57, 54.93], [1.46, 2.88, 53.35], [0.88, 4.57, 51.78], [1.47, 2.88, 48.73], [0.88, 4.57, 47.15], [1.47, 2.88, 45.58], [0.88, 4.57, 42.44], [1.47, 2.88, 40.86], [0.88, 4.57, 39.28], [1.47, 2.9, 36.3], [0.88, 4.58, 34.7], [1.46, 2.88, 33.13], [3.22, 2.54, 54.93], [3.81, 0.84, 53.35], [3.22, 2.54, 51.78], [3.82, 0.85, 48.73], [3.23, 2.54, 47.15], [3.82, 0.85, 45.58], [3.23, 2.54, 42.44], [3.82, 0.85, 40.86], [3.23, 2.54, 39.28], [3.82, 0.85, 36.3], [3.23, 2.54, 34.72], [3.81, 0.86, 33.12]], "relaxed_positions_A": [[2.05, 1.19, 6.51], [0.0, 2.37, 7.73], [0.0, 0.0, 9.65], [2.05, 1.19, 11.64], [0.0, 2.37, 12.77], [0.0, 2.37, 15.55], [2.05, 1.19, 16.68], [0.0, 0.0, 18.63], [0.0, 2.37, 20.58], [2.05, 1.19, 21.71], [2.05, 1.19, 24.49], [0.0, 2.37, 25.62], [0.0, 0.01, 27.54], [2.04, 1.19, 29.5], [0.02, 2.37, 30.72], [-0.0, 4.74, 6.51], [-2.05, 5.93, 7.73], [-2.05, 3.56, 9.65], [0.0, 4.74, 11.64], [-2.05, 5.93, 12.77], [-2.05, 5.93, 15.55], [0.0, 4.74, 16.68], [6.16, 3.56, 18.63], [-2.05, 5.93, 20.58], [0.0, 4.74, 21.71], [0.0, 4.74, 24.49], [-2.05, 5.93, 25.62], [6.16, 3.56, 27.58], [-0.02, 4.74, 29.53], [-2.06, 5.97, 30.71], [6.16, 1.19, 6.51], [4.11, 2.37, 7.73], [4.11, 0.0, 9.65], [6.16, 1.19, 11.64], [4.11, 2.37, 12.77], [4.11, 2.37, 15.55], [6.16, 1.19, 16.68], [4.11, 0.0, 18.63], [4.11, 2.37, 20.58], [6.16, 1.19, 21.71], [6.16, 1.19, 24.49], [4.11, 2.37, 25.62], [-0.02, 7.12, 27.53], [6.14, 1.2, 29.53], [4.07, 2.35, 30.71], [4.11, 4.74, 6.51], [2.05, 5.93, 7.73], [2.05, 3.56, 9.65], [4.11, 4.74, 11.64], [2.05, 5.93, 12.77], [2.05, 5.93, 15.55], [4.11, 4.74, 16.68], [2.05, 3.56, 18.63], [2.05, 5.93, 20.58], [4.11, 4.74, 21.71], [4.11, 4.74, 24.49], [2.05, 5.93, 25.62], [2.05, 3.55, 27.54], [4.11, 4.75, 29.53], [2.05, 5.93, 30.47], [-1.47, 6.61, 55.14], [-0.88, 4.92, 53.57], [-1.47, 6.61, 51.99], [-0.88, 4.92, 48.94], [-1.46, 6.61, 47.37], [-0.88, 4.92, 45.79], [-1.46, 6.62, 42.65], [-0.88, 4.92, 41.07], [-1.46, 6.61, 39.5], [-0.87, 4.91, 36.38], [-1.47, 6.62, 34.81], [-0.91, 4.93, 33.2], [0.29, 1.53, 55.14], [-3.23, 6.95, 53.57], [0.29, 1.53, 51.99], [-3.22, 6.95, 48.94], [0.3, 1.53, 47.37], [-3.22, 6.95, 45.79], [0.3, 1.53, 42.65], [-3.22, 6.95, 41.07], [0.3, 1.53, 39.5], [-3.23, 6.94, 36.38], [0.3, 1.53, 34.81], [-3.21, 6.95, 33.19], [3.81, 5.6, 55.14], [4.4, 3.9, 53.57], [3.81, 5.6, 51.99], [4.4, 3.9, 48.94], [3.82, 5.6, 47.37], [4.4, 3.9, 45.79], [3.82, 5.6, 42.65], [4.4, 3.9, 41.07], [3.82, 5.6, 39.5], [4.4, 3.91, 36.38], [3.83, 5.6, 34.78], [4.4, 3.87, 33.21], [6.16, 3.56, 55.14], [6.74, 1.87, 53.57], [6.16, 3.56, 51.99], [6.75, 1.87, 48.94], [-2.05, 3.57, 47.37], [6.75, 1.87, 45.79], [-2.05, 3.57, 42.65], [6.75, 1.87, 41.07], [-2.05, 3.57, 39.5], [6.74, 1.87, 36.38], [-2.06, 3.56, 34.79], [6.77, 1.88, 33.2], [5.57, 0.52, 55.14], [2.05, 5.93, 53.57], [5.57, 0.52, 51.99], [2.06, 5.94, 48.94], [5.58, 0.52, 47.37], [2.06, 5.94, 45.79], [5.58, 0.52, 42.65], [2.06, 5.94, 41.07], [5.58, 0.52, 39.5], [2.06, 5.93, 36.35], [5.57, 0.52, 34.79], [2.05, 5.93, 33.19], [0.88, 4.58, 55.14], [1.46, 2.89, 53.57], [0.88, 4.58, 51.99], [1.47, 2.89, 48.94], [0.88, 4.58, 47.37], [1.47, 2.89, 45.79], [0.88, 4.58, 42.65], [1.47, 2.89, 41.07], [0.88, 4.58, 39.5], [1.47, 2.89, 36.39], [0.88, 4.57, 34.78], [1.47, 2.87, 33.2], [3.22, 2.55, 55.14], [3.81, 0.85, 53.57], [3.22, 2.55, 51.99], [3.82, 0.86, 48.94], [3.23, 2.55, 47.37], [3.82, 0.86, 45.79], [3.23, 2.55, 42.65], [3.82, 0.86, 41.07], [3.23, 2.55, 39.5], [3.82, 0.84, 36.39], [3.23, 2.53, 34.82], [3.81, 0.86, 33.2]], "largest_force_eV_per_A": 0.066}, "notes_on_the_results": {"warnings": ["The slab of SrIn₂P₂ carries a field, by which its levels are put 0.22 eV lower at the interface than in its middle. The values are less sure for that.", "Alone, the slab of SrIn₂P₂ has states deep in its gap, as a face that isn't fully reconstructed does. Its bare levels, the dipole and the work may therefore be far from a real surface's, and so may the line-up where the crystals hardly bond.", "The joined cell has next to no gap in r²SCAN, so the offsets depend on how the states there are filled."]}, "run_times": ["structure search with the learned potential PET-MAD and D3 (144 atoms): 170 s on 16 vCPUs (AMD EPYC).", "r²SCAN+rVV10 potentials and edges of a bulk crystal in our DFT code, 2 runs (6 to 10 atoms): 5 to 7 s each on 16 vCPUs (Intel Xeon).", "HSE06 band edges of a bulk crystal in our DFT code, 2 runs (6 to 10 atoms): 6 to 7 s each on 16 vCPUs (AMD EPYC).", "r²SCAN+rVV10 relaxation of a slab in our DFT code, 3 runs (60 to 144 atoms): 31 to 239 s each on 16 vCPUs (AMD EPYC, Intel Xeon).", "r²SCAN+rVV10 single point of a slab in our DFT code, 3 runs (60 to 144 atoms): 55 to 438 s each on 16 vCPUs (AMD EPYC, Intel Xeon)."]}